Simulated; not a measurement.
{"formula": "BaAgCmSe3", "space_group": "Cmcm", "property": "altermagnetism and spin splitting", "method": {"name": "r²SCAN+rVV10", "program": "dft", "known_error": "Its classing of a given order agreed with a second analysis for all 137 antiferromagnets in our tests, so it is as sure as the calculated order and structure."}, "notes": ["The values leave out spin–orbit coupling.", "The remaining notes are on the crystal's structure and ground state.", "Nearly all the compounds of Cm from which the hull is built are copies of like elements' compounds, so a missing competing phase is likelier than usual.", "The gap in r²SCAN+rVV10 is typically 20 to 30% too narrow, by our tests.", "With spin–orbit coupling a gap in r²SCAN+rVV10 is usually too narrow, so it needn't be nearer the real one than the gap without.", "r²SCAN+rVV10 can choose the wrong magnetic order, or give one to a crystal that really has none."], "caution": "The crystal's structure or ground state is in some doubt; see the notes after the results.", "values": {"is_altermagnet": false, "largest_spin_moment_within_a_sphere_μB": 6.75, "best_other_order_less_best_altermagnet_meV_per_magnetic_atom": -2.0}, "structure": {"cell": {"a": 4.296, "b": 14.134, "c": 10.801}, "sites": [["Ag", "4c", 0, 0.4697, 0.25], ["Ba", "4c", 0, 0.7502, 0.25], ["Cm", "4a", 0, 0, 0], ["Se", "4c", 0, 0.0799, 0.25], ["Se", "8f", 0, 0.3614, 0.0532]], "relaxed_in": "r²SCAN+rVV10", "starting_structure": "a guess, made by putting other elements into another crystal's structure, with its cell estimated from like compounds, by learned potentials and a fit to DFT's volumes"}, "ground_state": {"method": "r²SCAN+rVV10", "program": "dft", "energy_above_hull_meV_per_atom": 0, "magnetic_order": "antiferromagnetic"}, "notes_on_the_results": {"notes": ["In the calculated order, spins are opposed in all of the Cm–Cm pairs at 4.30 Å and in all at 5.40 Å. The real crystal's pattern can be another.", "It isn't an altermagnet, since a translation takes one spin's atoms to the other's, which makes the two spins' bands the same at every k-point. Of the orders that were searched, the best altermagnet lies 2 meV per Cm higher. That compares the best order of each sort on the structure and k-points of the search's rougher runs, and so leaves out what each gains by relaxing.", "The remaining notes are on the crystal's structure and ground state.", "The ground state's band edges weren't searched for again with spin–orbit coupling, so its gap with that may be too wide."]}}